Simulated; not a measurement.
{"formula": "Y3Rh9In3Si2", "space_group": "P-62m", "property": "plasma frequency and Fermi velocity", "method": {"name": "r²SCAN", "program": "The DFT code and BoltzTraP2 26.3.1", "known_error": "In our tests on 28 metals, its plasma frequencies missed the measured ones by 13% in the median and were mostly too high, most of all in the magnets Fe and FeSn, at 1.7 and 2.6 times the measured."}, "notes": ["BoltzTraP2 interpolated the bands from 1080 irreducible k-points. The sums over the Fermi surface are at 300 K, without spin–orbit coupling. The plasma frequency is Drude's, unscreened. All electrons are taken to have one mean free path λ, which isn't calculated. Correlations that make electrons heavier are left out."], "values": {"plasma_frequency_eV": 3.06, "rms_fermi_velocity_1e5_m_per_s": 3.61, "resistivity_times_mean_free_path_1e-16_ohm_m2": 20.8, "lowest_plasma_frequency_eV": 2.36, "highest_plasma_frequency_eV": 4.12, "resistivity_times_mean_free_path_along_best_axis_1e-16_ohm_m2": 11.3, "resistivity_times_mean_free_path_along_worst_axis_1e-16_ohm_m2": 35.6}, "structure": {"cell": {"a": 9.805, "c": 3.449}, "sites": [["Y", "3f", 0.3976, 0, 0], ["Rh", "3g", 0.167, 0, 0.5], ["Rh", "6k", 0.1849, 0.7009, 0.5], ["In", "3f", 0.7599, 0, 0], ["Si", "2c", "1/3", "2/3", 0]], "relaxed_in": "r²SCAN", "starting_structure": "a guess, made by putting other elements into another crystal's structure, and relaxing or resizing it with learned potentials"}, "ground_state": {"method": "r²SCAN", "program": "dft", "energy_above_hull_meV_per_atom": 0, "magnetic_order": "none"}, "notes_on_the_results": {"notes": ["The plasma frequency is 2.36 eV in the ab plane and 4.12 along c, with a root mean square of 3.06. On their own k-mesh, these sums have 0.47 states per eV and atom at the Fermi level.", "The resistivity times λ is 35.6 × 10⁻¹⁶ Ω m² in the ab plane and 11.3 along c, with a harmonic mean of 20.8."]}, "run_times": {"this_property": ["r²SCAN single point with band energies, 10 runs (17 atoms, 192 k-points): from 13 s (bands at 40 k-points) to 1.8 min (bands at 540 k-points) on 16 vCPUs (AMD EPYC), summing to 10 min.", "BoltzTraP2, band interpolation and Boltzmann transport, 5 runs (17 atoms, 7 bands): from 3 s (40 irreducible k-points) to 15 s (1,080 irreducible k-points) on 4 vCPUs (AMD EPYC), summing to 30 s.", "Together these used 2.8 vCPU-hours."]}}